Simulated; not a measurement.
{"material": "Fd-3m Si(100) on Pnma Ba₃GeO(010)", "family": "junctions of semiconductors and insulators", "design": {"substrate": "Ba3GeO", "film": "Si", "fit": 1}, "method": "One abrupt interface between two stoichiometric slabs in vacuum, at 0 K, with the film strained to the substrate. Indices are on the axes of each space group's standard setting. Each crystal was relaxed beforehand in r²SCAN+rVV10 in VASP. The learned potential PET-MAD ranked its faces and endings, and with D3 chose the arrangement, and but for magnetic metals and some other magnets set the film's thinning and inner displacements and each slab's far face, which DFT holds as they are. r²SCAN+rVV10 in our DFT code (PAW, 480 eV, dipole correction) relaxed up to 6 Å on each side of the interface, and the same atoms of each slab alone, for up to three pairs of endings. The values are those of the pair with the highest work of separation less the cost of its two cuts, which is the potential's. A further search with PET-MAD and D3 then tried the film's other turns and mirror images, with the endings that had ranked first. The best placing of each was relaxed in the same way. They're ranked against single points of the first search's leading pair on that build, whose relaxed bare substrate they use where they share it. Another orientation is ranked by its joined cell's energy, as far as that holds with and without the change in the bare film's. A lead of under 0.05 J/m² counts as a tie, or under 0.2 where a cell has rearranged. Band edges are those of the unstrained bulk crystals in HSE06, plus any spin–orbit shift, lined up by the atoms' potentials in each slab's middle, and followed to the interface along any field there. The spin–orbit shifts of Ba₃GeO are from r²SCAN in VASP. For Ba₃GeO, VASP's first run ended with a residual of over 0.02 in its density, so the shifts are a second's, which left the kinetic energy's density unmixed.", "check_against_measurements": {"summary": "The valence offsets were compared with published measurements on 103 pairs, whatever face was measured, and the conduction offsets on 40, many of them derived from measured gaps. They were 0.91 and 0.93 eV off (root mean square). Half of the valence offsets were within 0.38 eV, but 19 missed by over 1 eV, and the worst by 3.9 eV. Sorted afterwards, those with a face that is said to be made neutral by a partly filled plane, or with a warning of a field, did no better than predicting no change, and those with a gap of over 6 eV were about 1.2 eV off. The work and the dipole are unchecked. About a fifth of the library was added after this comparison: most of its magnets, ordered alloys and semimetals, every crystal of over 24 atoms, and those with Pr, Nd or a noble gas.", "properties": {"valence offset": {"bar": "missed, with a mean error in a change of 0.92 eV, against a bar of 0.35 and 1.76 for predicting no change", "least_change_taken_as_resolved": "0.95 eV"}, "conduction offset": {"bar": "missed, with a mean error in a change of 0.70 eV, against a bar of 0.35 and 1.42 for predicting no change", "least_change_taken_as_resolved": "0.95 eV"}}}, "known_limit": "Our DFT code often warns that a k-mesh, which is shifted off Γ, lacks the crystal's symmetry. For 107 bulk crystals with that warning, the HSE06 gaps were within 0.1 eV of VASP's. Its effect on the slabs is untested.", "warnings": ["Nothing tests how far the two crystals would react in time, or whether this interface could be grown. Other faces, endings or oxygen contents can give very different values."], "caution": "Some of these results are doubtful; see the notes after them.", "substrate": {"formula": "Ba3GeO", "space_group": "Pnma", "lattice_lengths_A": [7.586, 10.701, 7.507], "face": "(010)", "cells_in_the_ending": 1, "outer_planes_before_relaxing": "O, Ba₂ at 0.4 Å, Ba₂Ge₂ at 2.7 Å (the cut goes through a plane of O₂, and leaves it partly filled, with O)", "on_the_relaxed_bare_face": "each element's outermost atom lies at a depth of 0.0 Å for O, 0.1 Å for Ba and 2.3 Å for Ge", "hse06_gap_eV": 0.58, "r2scan_rvv10_gap_without_spin_orbit_coupling_eV": 0.47, "spin_orbit_coupling_included": true, "bare_ionisation_energy_eV": 1.96, "bare_electron_affinity_eV": 1.38}, "film": {"formula": "Si", "space_group": "Fd-3m", "lattice_lengths_A": [5.431, 5.431, 5.431], "face": "(100)", "cells_in_the_ending": 1, "outer_planes_before_relaxing": "Si, Si at 1.4 Å, Si at 2.7 Å", "note": "The lattice lengths are the unstrained crystal's, and the bare levels the strained film's.", "hse06_gap_eV": 1.12, "r2scan_rvv10_gap_without_spin_orbit_coupling_eV": 0.73, "spin_orbit_coupling_included": false, "bare_ionisation_energy_eV": 5.28, "bare_electron_affinity_eV": 4.17}, "fit": "4 cells of Si(100) on 1 of Ba₃GeO(010), with [011] along [001], in 57.0 Å² and 126 atoms; the film is strained by −1.2% and −2.2% in the plane and +1.6% along its normal", "values": {"valence_offset_eV": null, "conduction_offset_eV": null, "work_of_separation_J_per_m2": 2.11, "shortest_distance_across_A": 1.66, "interface_dipole_eV": null, "alignment": null}, "standard_errors": {}, "definitions": {"valence_offset_eV": "The film's valence edge less the substrate's.", "conduction_offset_eV": "The film's conduction edge less the substrate's.", "work_of_separation_J_per_m2": "The energy to part the interface into two relaxed slabs, with the film still strained.", "shortest_distance_across_A": "The shortest distance between an atom of the substrate and one of the film.", "interface_dipole_eV": "How far joining raises the film's levels against the substrate's, from where a common vacuum level puts them."}, "search": ["the learned potential PET-MAD, with D3's dispersion, relaxed 32 placings in its first search and 32 more in its further one, and has a work of separation of 2.04 J/m² for the reported placing", "Ba₃GeO ends, before relaxing and in one cell of its face, in O, Ba₂ at 0.4 Å, Ba₂Ge₂ at 2.7 Å (the cut goes through a plane of O₂, and leaves it partly filled, with O)", "Si ends, before relaxing and in one cell of its face, in Si, Si at 1.4 Å, Si at 2.7 Å", "the far face of Si, away from the interface, is capped with hydrogen, which the count of atoms includes"], "other_endings": null, "bonding": "shortest distance across 1.66 Å (Si–O, the film's atom first); contacts within 1.17 times their covalent radii and 0.7 Å of both atoms' shortest: Si–O 1.8 per nm² at 1.66 Å, Si–Ge 1.8 per nm² at 2.64 Å, Si–Ba 17.6 per nm² at 3.24–3.54 Å", "structure": {"cell_A": [[7.507, 0.0, 0.0], [0.0, 7.586, 0.0], [0.0, 0.0, 64.0]], "symbols": "O Ba Ba Ba Ba Ge Ge Ba Ba O O Ba Ba Ba Ba Ge Ge Ba Ba O O Ba Ba Ba Ba Ge Ge Ba Ba O O Ba Ba Ba Ba Ge Ge Ba Ba O O Ba Ba Ba Ba Ge Ge Ba Ba O Si Si Si Si Si Si Si Si Si Si Si Si Si Si Si Si Si H H Si Si Si Si Si Si Si Si Si Si Si Si Si Si Si Si Si H H Si Si Si Si Si Si Si Si Si Si Si Si Si Si Si Si Si H H Si Si Si Si Si Si Si Si Si Si Si Si Si Si Si Si Si H H", "substrate_atoms": 50, "positions_from_the_learned_potential_A": [[4.15, 3.68, 6.71], [5.69, 5.38, 6.88], [5.2, 1.67, 6.77], [0.66, 0.15, 9.03], [2.91, 3.92, 8.85], [7.21, 3.42, 9.01], [3.86, 7.31, 9.1], [5.33, 1.65, 11.26], [5.84, 5.4, 11.24], [0.06, 7.57, 11.59], [3.68, 3.78, 11.68], [2.14, 5.96, 12.08], [1.61, 2.16, 12.08], [6.97, 7.48, 14.35], [4.3, 3.69, 14.35], [0.07, 4.03, 14.35], [3.68, 0.24, 14.35], [1.61, 2.16, 16.63], [2.14, 5.96, 16.63], [3.75, 3.79, 17.03], [0.0, 0.0, 17.03], [5.9, 5.42, 17.43], [5.36, 1.63, 17.43], [0.54, 0.11, 19.7], [3.21, 3.9, 19.7], [7.44, 3.56, 19.7], [3.82, 7.35, 19.7], [5.36, 1.63, 21.98], [5.9, 5.42, 21.98], [0.0, 0.0, 22.38], [3.75, 3.79, 22.38], [2.14, 5.96, 22.78], [1.61, 2.16, 22.78], [6.97, 7.48, 25.05], [4.3, 3.69, 25.05], [0.07, 4.03, 25.05], [3.68, 0.24, 25.05], [1.61, 2.16, 27.33], [2.14, 5.96, 27.33], [3.68, 3.82, 27.75], [7.46, 0.04, 27.79], [5.86, 5.52, 28.31], [5.43, 1.76, 28.17], [0.59, 0.09, 30.79], [2.67, 3.94, 30.32], [6.89, 3.77, 31.07], [3.7, 7.44, 29.95], [4.72, 1.7, 32.65], [4.77, 5.79, 32.7], [3.17, 3.75, 32.72], [2.87, 0.25, 55.91], [1.0, 7.5, 54.59], [1.0, 1.81, 53.23], [2.87, 1.84, 51.84], [2.87, 7.53, 50.47], [0.99, 7.53, 49.09], [0.99, 1.84, 47.72], [2.87, 1.84, 46.33], [2.87, 7.53, 44.96], [0.99, 7.53, 43.57], [0.99, 1.84, 42.2], [2.87, 1.84, 40.81], [2.87, 7.53, 39.44], [0.98, 7.54, 38.11], [0.96, 1.87, 36.81], [2.75, 1.8, 35.37], [2.18, 7.54, 33.98], [2.88, 7.29, 57.29], [2.87, 1.72, 56.12], [2.87, 4.04, 55.91], [1.0, 3.71, 54.59], [1.0, 5.61, 53.23], [2.87, 5.63, 51.84], [2.87, 3.74, 50.47], [0.99, 3.74, 49.09], [0.99, 5.63, 47.72], [2.87, 5.63, 46.33], [2.87, 3.74, 44.96], [0.99, 3.74, 43.57], [0.99, 5.63, 42.2], [2.87, 5.63, 40.81], [2.87, 3.74, 39.44], [0.99, 3.74, 38.14], [0.97, 5.62, 36.82], [2.74, 5.69, 35.36], [2.27, 3.74, 34.11], [2.88, 3.5, 57.29], [2.87, 5.51, 56.12], [6.63, 0.25, 55.91], [4.75, 7.5, 54.59], [4.75, 1.81, 53.23], [6.63, 1.84, 51.84], [6.62, 7.53, 50.47], [4.75, 7.53, 49.09], [4.75, 1.84, 47.72], [6.62, 1.84, 46.33], [6.62, 7.53, 44.96], [4.75, 7.53, 43.57], [4.75, 1.84, 42.2], [6.62, 1.84, 40.81], [6.62, 7.53, 39.44], [4.77, 7.53, 37.98], [4.78, 1.85, 36.56], [6.78, 1.9, 35.23], [7.29, 7.53, 33.98], [6.63, 7.29, 57.29], [6.62, 1.72, 56.12], [6.63, 4.04, 55.91], [4.75, 3.71, 54.59], [4.75, 5.61, 53.23], [6.63, 5.63, 51.84], [6.62, 3.74, 50.47], [4.75, 3.74, 49.09], [4.75, 5.63, 47.72], [6.62, 5.63, 46.33], [6.62, 3.74, 44.96], [4.75, 3.74, 43.57], [4.75, 5.63, 42.2], [6.62, 5.63, 40.81], [6.62, 3.74, 39.44], [4.75, 3.74, 37.99], [4.78, 5.63, 36.56], [6.79, 5.58, 35.23], [7.4, 3.73, 33.72], [6.63, 3.5, 57.29], [6.62, 5.51, 56.12]], "relaxed_positions_A": [[4.15, 3.68, 6.71], [5.69, 5.38, 6.88], [5.2, 1.67, 6.77], [0.66, 0.15, 9.03], [2.91, 3.92, 8.85], [7.21, 3.42, 9.01], [3.86, 7.31, 9.1], [5.33, 1.65, 11.26], [5.84, 5.4, 11.24], [0.06, 7.57, 11.59], [3.68, 3.78, 11.68], [2.14, 5.96, 12.08], [1.61, 2.16, 12.08], [6.97, 7.48, 14.35], [4.3, 3.69, 14.35], [0.07, 4.03, 14.35], [3.68, 0.24, 14.35], [1.61, 2.16, 16.63], [2.14, 5.96, 16.63], [3.75, 3.79, 17.03], [0.0, 0.0, 17.03], [5.9, 5.42, 17.43], [5.36, 1.63, 17.43], [0.54, 0.11, 19.7], [3.21, 3.9, 19.7], [7.44, 3.56, 19.7], [3.82, 7.35, 19.7], [5.36, 1.63, 21.98], [5.9, 5.42, 21.98], [0.0, 0.0, 22.38], [3.75, 3.79, 22.38], [2.14, 5.96, 22.78], [1.61, 2.16, 22.78], [6.97, 7.48, 25.05], [4.3, 3.69, 25.05], [0.07, 4.03, 25.05], [3.68, 0.24, 25.05], [1.61, 2.16, 27.33], [2.14, 5.96, 27.33], [3.68, 3.82, 27.76], [7.47, 0.04, 27.81], [5.87, 5.52, 28.33], [5.45, 1.78, 28.19], [0.6, 0.1, 30.79], [2.7, 3.93, 30.29], [6.89, 3.78, 31.1], [3.7, 7.44, 29.93], [4.73, 1.69, 32.65], [4.76, 5.8, 32.71], [3.16, 3.74, 32.71], [2.87, 0.26, 55.93], [0.99, 7.51, 54.61], [0.99, 1.82, 53.24], [2.87, 1.85, 51.86], [2.87, 7.54, 50.49], [0.99, 7.54, 49.1], [0.99, 1.85, 47.73], [2.87, 1.85, 46.35], [2.87, 7.54, 44.98], [0.99, 7.54, 43.59], [0.99, 1.85, 42.22], [2.87, 1.85, 40.83], [2.87, 7.54, 39.46], [0.97, 7.54, 38.11], [0.96, 1.88, 36.81], [2.74, 1.79, 35.36], [2.18, 7.54, 33.95], [2.88, 7.3, 57.31], [2.87, 1.73, 56.14], [2.87, 4.05, 55.93], [0.99, 3.71, 54.61], [0.99, 5.61, 53.24], [2.87, 5.64, 51.86], [2.87, 3.74, 50.49], [0.99, 3.74, 49.1], [0.99, 5.64, 47.73], [2.87, 5.64, 46.35], [2.87, 3.74, 44.98], [0.99, 3.74, 43.59], [0.99, 5.64, 42.22], [2.87, 5.64, 40.83], [2.87, 3.74, 39.46], [0.99, 3.74, 38.16], [0.97, 5.61, 36.82], [2.74, 5.69, 35.36], [2.26, 3.74, 34.1], [2.88, 3.5, 57.31], [2.87, 5.52, 56.14], [6.62, 0.26, 55.93], [4.75, 7.51, 54.61], [4.75, 1.82, 53.24], [6.62, 1.85, 51.86], [6.62, 7.54, 50.49], [4.74, 7.54, 49.1], [4.74, 1.85, 47.73], [6.62, 1.85, 46.35], [6.62, 7.54, 44.98], [4.74, 7.54, 43.59], [4.74, 1.85, 42.22], [6.62, 1.85, 40.83], [6.62, 7.54, 39.46], [4.77, 7.54, 37.99], [4.78, 1.86, 36.56], [6.77, 1.9, 35.23], [7.27, 7.54, 34.0], [6.63, 7.3, 57.31], [6.62, 1.73, 56.14], [6.62, 4.05, 55.93], [4.75, 3.71, 54.61], [4.75, 5.61, 53.24], [6.62, 5.64, 51.86], [6.62, 3.74, 50.49], [4.74, 3.74, 49.1], [4.74, 5.64, 47.73], [6.62, 5.64, 46.35], [6.62, 3.74, 44.98], [4.74, 3.74, 43.59], [4.74, 5.64, 42.22], [6.62, 5.64, 40.83], [6.62, 3.74, 39.46], [4.75, 3.74, 38.0], [4.78, 5.63, 36.56], [6.78, 5.58, 35.24], [7.38, 3.73, 33.7], [6.63, 3.5, 57.31], [6.62, 5.52, 56.14]], "largest_force_eV_per_A": 0.028}, "notes_on_the_results": {"warnings": ["Ba₃GeO's bare levels, and so the dipole, are those of its partly filled plane, and may be far from a real surface's. So may the line-up, where the crystals hardly bond.", "The comparison with measurements was made on an earlier build than this pair's runs, and wasn't repeated on theirs."], "why_null": "Values of valence_offset_eV, conduction_offset_eV, interface_dipole_eV, alignment and other_endings that aren't known to be sound are left out."}, "run_times": ["structure search with the learned potential PET-MAD and D3 (126 atoms): 364 s on 16 vCPUs (AMD EPYC).", "r²SCAN+rVV10 potentials and edges of a bulk crystal in our DFT code, 2 runs (2 to 20 atoms): 5 to 20 s each on 16 vCPUs (Intel Xeon).", "HSE06 band edges of a bulk crystal in our DFT code (20 atoms): 7 s on 60 vCPUs (AMD EPYC).", "HSE06 band edges of a bulk crystal in our DFT code (2 atoms): 6 s on 16 vCPUs (Intel Xeon).", "r²SCAN+rVV10 relaxation of a slab in our DFT code, 3 runs (50 to 126 atoms): 40 to 137 s each on 16 vCPUs (AMD EPYC, Intel Xeon).", "r²SCAN+rVV10 single point of a slab in our DFT code, 2 runs (76 to 126 atoms): 29 to 162 s each on 16 vCPUs (AMD EPYC).", "r²SCAN+rVV10 single point of a slab in our DFT code (50 atoms): 178 s on 16 vCPUs (AMD EPYC).", "structure search with the learned potential PET-MAD and D3 (126 atoms): 212 s on 16 vCPUs (AMD EPYC).", "r²SCAN+rVV10 single point of a slab in our DFT code, 2 runs (126 atoms): 262 to 353 s each on 16 vCPUs (Intel Xeon).", "r²SCAN+rVV10 single point of a slab in our DFT code, 3 runs (50 to 76 atoms): 46 to 141 s each on 8 vCPUs (Intel Xeon).", "potentials and band edges of a bulk crystal in our DFT code, in r²SCAN+rVV10, 2 runs (2 to 20 atoms): 4 to 7 s each on 16 vCPUs (AMD EPYC, Intel Xeon).", "r²SCAN+rVV10 relaxation of a slab in our DFT code (126 atoms): 104 s on 16 vCPUs (Intel Xeon).", "r²SCAN+rVV10 relaxation of a slab in our DFT code (76 atoms): 137 s on 8 vCPUs (Intel Xeon).", "HSE06 band edges of Ba₃GeO, at listed points and over the zone, in our DFT code (20 atoms): 30 s on 16 vCPUs (AMD EPYC).", "HSE06 band edges of Si, at listed points and over the zone, in our DFT code (2 atoms): 7 s on 16 vCPUs (AMD EPYC)."]}